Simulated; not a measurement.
{"title": "Diffusion of Sb through ZrB₂, as an interstitial", "series": ["Guests in ZrB₂, between the sites", "Sb in conducting borides, oxides and phosphides, between the sites"], "method": "Plane-wave PAW DFT in our DFT code, in a neutral periodic cell of the ideal crystal, of fixed size, at 0 K, with no zero-point energy or spin–orbit coupling. The learned potential PET-OMat-S 1.0 proposed starting structures, and gives none of the values. r²SCAN relaxed them with quicker settings: a 2×2×2 k-mesh, a smearing of 0.2 eV, coarser grids, larger cores for a host's late metals, and plane waves that fade out around 390 eV. r²SCAN's energies are single points at those structures, on a 5×5×5 mesh (interpolated from a coarser one) with that cutoff at 390 eV and a search for lower electronic and magnetic states, and are extrapolated from a smearing of 0.1 eV to none. PBEsol, RPBE and optB86b-vdW gave single points on the coarse mesh, with spin only where r²SCAN has moments and with those structures stretched to each one's own lattice, and take r²SCAN's correction for the mesh.", "search": "The potential found 25 forms and tried 171 paths between them. r²SCAN then made 40 relaxations, screened the saddles that could matter by single points, and made 36 climbing-image elastic bands, from bent starts. No saddle's vibrations were calculated. The search lets the guest push out a host atom that stays near, but adds no other defect to the ideal crystal. This is diffusion through the perfect lattice, while in a real film grain boundaries are often much faster.", "definitions": "The migration barrier is the highest saddle of the lowest path found on which the guest can travel without end, over the defect's lowest form. The highest saddle over the guest's own element is the solution energy plus the barrier. The guest comes from rhombohedral Sb. A relaxation volume is by how much the defect would swell the crystal at a fixed shape (which the bulk modulus also assumes), and directions are on the conventional cell's three axes.", "known_errors": "Interstitials' barriers in compounds haven't been checked against measurements. In tests, a final mesh 1.6 times as dense moved 9 barriers by 0.01 eV on average (0.4% of their size, and 0.03 eV at most), and 21 vacancies' formation energies by 0.03 eV on average (1.4% of their size, and 0.13 eV at most). Cells of twice the size moved 14 barriers by 0.09 eV on average (3.0% of their size, and 0.39 eV at most), and 12 vacancies' formation energies by 0.07 eV on average (2.3% of their size, and 0.29 eV at most). VASP in our DFT code's place moved 7 barriers by 0.01 eV on average (0.3% of their size, and 0.02 eV at most), and 4 vacancies' formation energies by 0.01 eV on average (0.3% of their size, and 0.02 eV at most). The search can miss a lower path or form. Of 53 routes that a test searched again, twice as hard and with other potentials, 4 ended with a saddle or a resting form over 0.1 eV lower, and 2 with one that much higher, by up to 23% of the barrier. ", "host": {"name": "ZrB₂", "structure": "AlB₂ type", "space_group": "P6/mmm (191)", "r²SCAN lattice constants, Å": [3.168, 3.168, 3.551], "r²SCAN bulk modulus, GPa": 243, "supercell": "192 sites, at least 12.67 Å from their images", "formation energy, eV per atom": {"r²SCAN": -1.07, "PBEsol": -1.08, "RPBE": -1.0, "optB86b-vdW": -1.05}, "r²SCAN mean Bader charges, e": {"Zr": 1.65, "B": -0.83}, "r²SCAN chemical potentials, in eV from the pure elements'": {"Zr-rich": {"Zr": 0.0, "B": -1.6}, "B-rich": {"Zr": -3.2, "B": 0.0}}}, "values": {"migration barrier, eV": {"r²SCAN": 3.3, "PBEsol": 3.38, "RPBE": 3.07, "optB86b-vdW": 3.28}, "solution energy, eV": {"r²SCAN": 12.76, "PBEsol": 12.6, "RPBE": 12.46, "optB86b-vdW": 12.5}, "highest saddle over the guest's own element, eV": {"r²SCAN": 16.06, "PBEsol": 15.99, "RPBE": 15.53, "optB86b-vdW": 15.79}, "directions": "That barrier is for travel within the (0 0 1) plane or any equivalent.", "migration barrier in all three dimensions (an upper bound), eV": {"r²SCAN": 6.08, "PBEsol": 5.88, "RPBE": 5.78, "optB86b-vdW": 5.86}, "with the guest never resting on a host atom's site": {"lowest such form over the lowest of all, eV": {"r²SCAN": 3.58, "PBEsol": 3.8, "RPBE": 3.37, "optB86b-vdW": 3.54}, "migration barrier from that form, eV": {"r²SCAN": 2.87, "PBEsol": 2.31, "RPBE": 2.78, "optB86b-vdW": 2.59}}, "agreement": "r²SCAN, PBEsol, RPBE and optB86b-vdW put the migration barrier from 3.07 to 3.38 eV, a spread of 9% of r²SCAN's value."}, "rates": {"about": "Each is log₁₀ of a rate in s⁻¹, as ν exp(−E/kT) with that functional's energy. ν is 11 THz, the frequency in a sine-shaped well of the limiting hop's r²SCAN height, length and mass. That leaves out the entropy and the number of equivalent hops, which can add two or more decades, and an error of 0.1 eV is 0.75 decades at 400 °C.", "one interstitial's passages over the highest saddle": {"100 °C": {"r²SCAN": -31.5, "PBEsol": -32.7, "RPBE": -28.4, "optB86b-vdW": -31.3}, "400 °C": {"r²SCAN": -11.6, "PBEsol": -12.3, "RPBE": -10.0, "optB86b-vdW": -11.5}, "800 °C": {"r²SCAN": -2.4, "PBEsol": -2.8, "RPBE": -1.4, "optB86b-vdW": -2.4}}}, "the lowest form, in r²SCAN": {"form": "The guest is on a site of B, 0.06 Å from its centre. Empty or shared site: B (3.1 Å from the guest). An atom of B (3.2 Å from the guest) lies off the sites, 1.45 Å from an atom of B. An atom of B (3.3 Å from the guest) lies off the sites, 1.45 Å from an atom of B.", "guest's nearest atoms' distances, Å": {"B": [2.14, 2.15, 2.15], "Zr": [2.68, 2.68, 2.7, 2.7, 2.71, 2.71]}, "guest's Bader charge, e": -0.75, "guest's Bader volume, Å³": 18.3, "guest's moment, μB": 0.0, "relaxation volume, Å³": 33.2, "atoms around the guest (x y z from it, Å)": "B -1.87 1.05 0.00; B -0.05 -2.15 0.00; B 1.73 1.28 0.00; Zr 1.60 -1.00 -1.90; Zr 1.60 -1.00 1.90; Zr -0.05 1.94 1.87; Zr -0.05 1.94 -1.87; Zr -1.71 -0.95 -1.87; Zr -1.71 -0.95 1.87; B 3.04 -0.88 0.00; B -1.67 2.78 0.00; B -1.67 -2.79 0.00; B -3.28 0.01 0.00; B 3.24 0.55 0.00; B 1.52 2.92 0.00; B 1.48 -2.98 0.00"}, "the highest saddle, in r²SCAN": {"on a hop in which": "an atom of B moves 0.7 Å, an atom of B moves 0.67 Å, an atom of B moves 0.64 Å, an atom of B moves 0.62 Å and an atom of B moves 0.59 Å", "guest's nearest atoms' distances, Å": {"B": [2.23, 2.27, 2.36, 2.49, 2.87], "Zr": [2.62, 2.63, 2.7, 2.75]}, "guest's moment, μB": 0.0, "relaxation volume, Å³": 37.8, "atoms around the guest (x y z from it, Å)": "B 2.17 0.50 -0.03; B 0.36 -2.25 0.05; B -0.19 2.31 -0.48; B 1.48 1.95 -0.44; Zr -1.29 -1.25 -1.90; Zr -1.28 -1.18 1.97; Zr 0.40 1.79 1.97; Zr 0.41 1.45 -2.30; B -2.86 -0.26 0.06; Zr 1.97 -1.13 1.85; Zr 1.98 -1.22 -1.80; B -1.34 2.82 0.40; B -1.23 -2.99 0.05; B -2.81 -2.05 0.06"}, "path": {"about": "Energies here are r²SCAN's with the quicker settings, over form A, which is the lowest with the final ones. These hops can be repeated without end, and each round advances the guest by 1.58 Å along [1 0 0] on average.", "forms": {"A": {"energy, eV": 0.0, "form": "The guest is on a site of B, 0.06 Å from its centre. Empty or shared site: B (3.1 Å from the guest). An atom of B (3.2 Å from the guest) lies off the sites, 1.45 Å from an atom of B. An atom of B (3.3 Å from the guest) lies off the sites, 1.45 Å from an atom of B."}, "B": {"energy, eV": 0.02, "form": "The guest is on a site of B, 0.01 Å from its centre. Empty or shared site: B (1.8 Å from the guest). An atom of B (2.2 Å from the guest) lies off the sites, 1.46 Å from an atom of B. An atom of B (2.2 Å from the guest) lies off the sites, 1.46 Å from an atom of B."}, "C": {"energy, eV": 1.63, "form": "The guest is on a site of B, 0.36 Å from its centre. Empty or shared sites: B (1.5 Å from the guest), B (2.8 Å from the guest), B (3.4 Å from the guest). An atom of B (2.4 Å from the guest) lies off the sites, 1.5 Å from an atom of B. An atom of B (3.0 Å from the guest) lies off the sites, 1.52 Å from an atom of B. An atom of B (3.4 Å from the guest) lies off the sites, 1.5 Å from an atom of B. An atom of B (3.7 Å from the guest) lies off the sites, 1.52 Å from an atom of B."}, "D": {"energy, eV": 2.6, "form": "The guest is on a site of B, 0.46 Å from its centre. Empty or shared site: B (1.4 Å from the guest). An atom of B (2.6 Å from the guest) lies off the sites, 1.54 Å from an atom of B. An atom of B (2.6 Å from the guest) lies off the sites, 1.48 Å from an atom of B."}, "E": {"energy, eV": 2.76, "form": "The guest is on a site of B, 0.43 Å from its centre. Empty or shared sites: B (1.4 Å from the guest), B (3.2 Å from the guest). An atom of B (2.6 Å from the guest) lies off the sites, 1.53 Å from an atom of B. An atom of B (2.7 Å from the guest) lies off the sites, 1.55 Å from an atom of B. An atom of B (3.6 Å from the guest) lies off the sites, 1.53 Å from an atom of B."}}, "hops": [{"from": "A", "to": "B", "in which": "an atom of B moves 1.13 Å", "top, eV": 0.62}, {"from": "B", "to": "A", "in which": "an atom of B moves 1.13 Å", "top, eV": 0.62}, {"from": "A", "to": "C", "in which": "an atom of B moves 1.73 Å", "top, eV": 2.32}, {"from": "C", "to": "D", "in which": "an atom of B moves 0.99 Å and an atom of B moves 0.8 Å", "top, eV": 2.88}, {"from": "D", "to": "E", "in which": "an atom of B moves 0.7 Å, an atom of B moves 0.67 Å, an atom of B moves 0.64 Å, an atom of B moves 0.62 Å and an atom of B moves 0.59 Å", "top, eV": 3.2}, {"from": "E", "to": "D", "in which": "the guest moves 0.94 Å", "top, eV": 2.84}, {"from": "D", "to": "C", "in which": "an atom of B moves 0.99 Å and an atom of B moves 0.8 Å", "top, eV": 2.88}, {"from": "C", "to": "A", "in which": "an atom of B moves 1.73 Å", "top, eV": 2.32}, {"from": "A", "to": "A", "in which": "an atom of B moves 0.82 Å and an atom of B moves 0.82 Å", "top, eV": 0.37}]}, "run_times": ["r²SCAN relaxation of the perfect supercell, in our DFT code (192 atoms): 78 s on 16 vCPUs (AMD EPYC).", "r²SCAN single points at the full cutoff, on the fine mesh with a search for lower electronic states, and on the coarse mesh, in our DFT code (192 atoms): 706 s on 16 vCPUs (Intel Xeon).", "single points in PBEsol, RPBE, optB86b-vdW, in our DFT code (192 atoms): 275 s on 8 vCPUs (AMD EPYC).", "relaxations of a reference crystal or molecule in each functional, in our DFT code, 8 runs (2 to 36 atoms): 6 to 56 s each on 8 vCPUs (AMD EPYC).", "a search for forms and paths with the learned potential PET-OMat-S 1.0, which only proposes structures (193 atoms): 5,356 s on 8 vCPUs (AMD EPYC).", "a stretch of the search for the lowest path, which is many r²SCAN relaxations and elastic bands, in our DFT code (193 atoms): 983 s on one H100.", "r²SCAN single points at the full cutoff, on the fine mesh with a search for lower electronic states, and on the coarse mesh, in our DFT code, 6 runs (193 atoms): 30 to 58 s each on one H100.", "single points in PBEsol, RPBE, optB86b-vdW, in our DFT code (193 atoms): 43 s on one H100."]}